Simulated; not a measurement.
{"reaction": "Pt(MeCp)(CH3)3 + Si2H6 → Pt(MeCp)(SiH3)(CH3)2 + SiH3CH3", "what": "Silylation in the gas: CH3 on Pt changes places with SiH3 on the Si of Si2H6.", "abbreviations": {"MeCp": "methylcyclopentadienyl, C6H7"}, "about": "One reaction of two uncharged molecules in the gas. The first is a precursor for atomic layer or chemical vapour deposition, a fragment of one or the product of its earlier exchanges, and the other a co-reactant, etchant, by-product or radical that it may meet. Such reactions run where doses overlap, and are only analogues of those on a surface. The reaction was listed by rule, so the same pair may react faster in another way, and its molecules may never have been made. Each is taken as a monomer, though some, such as BH3 and many of Al's, dimerise. Formulas show which atoms are joined, and no multiple bonds.", "method": {"program": "PySCF 2.15.1, in Gaussian basis sets with density fitting. Elements beyond Kr have scalar-relativistic core potentials, and lighter ones no relativity.", "search": "The learned potential OrbMol-v2 searched each molecule's shapes, conformers and spins. It sought the path from random guesses with the bonds half made, and by drawing the free molecules together, and followed each saddle down on both sides. Isomers of one complex are taken to interconvert freely.", "structures": "The lowest few forms of each molecule and the lowest path's saddles were relaxed in ωB97X-D3(BJ), in def2-TZVP with def2-SVP on C and H. So were that path's intermediates, and the reactants' complex and the deepest one where the potential binds them by over 34 kJ/mol, in one whole spin. That functional also gave the harmonic vibrations (by finite differences), the dipoles, the Mayer bond orders and the Hirshfeld charges, whose free atoms are spherical, spin-restricted Hartree–Fock ones.", "energies": "Single points on those structures in def2-TZVPD, with no counterpoise correction. ωB97M-V is the main method, and each molecule has the spin that is lowest in it. Open shells are unrestricted, and so is a singlet saddle, pair's complex or molecule with a partly filled d shell, where ωB97X-D3(BJ) finds that lower. Those states were tested for stability only in that functional, from which the others start. The d⁰ molecules of Cr, Ru and Os were tested too, unless a doubt says otherwise, but are taken as open shells only where all four functionals prefer that by 8 kJ/mol or more, since exact exchange favours it. Other singlet molecules are restricted and untested. r²SCAN has no exact exchange, and usually puts barriers too low. Spin–orbit coupling is left out, but for the levels of free O, OH and halogen atoms, which are from separate first-order PBE0 runs in our DFT code.", "thermal_terms": "Ideal gases at 1 bar, of rigid rotors with unscaled harmonic vibrations, each in one conformer. The entropy of modes under about 100 cm⁻¹ is damped by Grimme's formula. All the methods share these terms.", "rates": "Transition-state theory from the free reactants over each saddle, with Eckart's tunnelling. That is in series with their meeting, as hard spheres 5 Å across, and with the products' parting, by detailed balance with such a meeting (or for a single product, with its falling apart at kT/h). They're forward rates, in the limit of high pressure, with any complex in a steady state. An error of 10 kJ/mol changes one eightfold at 300 °C. The shared entropies' error can be tenfold too, and isn't in the spread."}, "known_errors": ["Against measurements on small molecules, ωB97M-V missed three of our five marks. Its reaction enthalpies are off by 7 kJ/mol on average (8%) in 27 cases with no transition metal, which passed, and by 20 (24%) in 14 with one, which missed. Its 16 rates of abstraction are off threefold on average, which passed. Its 12 other rates are off twentyfold, and their changes between like cases by 106%, which missed. The worst are its only two of transition metals: Ti(NMe2)4 with NH3 is ten million times too slow, for no known reason, and Fe(CO)4 with H2, which changes spin, 20,000 times too fast. Its 20 activation energies are off by 7 kJ/mol (42%), which missed. In that order CCSD(T), which lacks that Ti case, is off by 6%, 16%, elevenfold, eightfold and 21%. Four more cases have no calculated rate. Nearly all the rates are of silanes and germanes, and none is of Mo, W, Ru, Rh or Ir, nor of an exchange between centres, a silylation, an addition to an oxo or a transfer of O.", "In 47 random cases with a rate, most of them small, a separate search from other random starts gave one over ten times higher in 1 (2%), by 300,000 times, and over ten times lower in 2.", "DFT refines only the potential's lowest saddle for a stage, unless that fails. "], "molecules": {"Pt(MeCp)(CH3)3": {"spin": "singlet", "reacting_bonds": ["Pt–C 2.05 Å, order 0.95"], "charges_e": ["Pt +0.49"], "dipole_D": 1.75, "symmetry_number": 1}, "Si2H6": {"spin": "singlet", "reacting_bonds": ["Si–Si 2.33 Å, order 0.95"], "charges_e": ["Si +0.20"], "dipole_D": 0.0, "symmetry_number": 6}, "Pt(MeCp)(SiH3)(CH3)2": {"spin": "singlet", "reacting_bonds": ["Pt–Si 2.28 Å, order 0.97"], "charges_e": ["Pt +0.40"], "dipole_D": 2.37, "symmetry_number": 1}, "SiH3CH3": {"spin": "singlet", "reacting_bonds": ["Si–C 1.87 Å, order 1.10"], "charges_e": ["Si +0.31"], "dipole_D": 0.83, "symmetry_number": 3}}, "reaction_enthalpy_at_298_K_kJ_mol": {"ωB97M-V": -125.9, "PW6B95-D3(BJ)": -118.4, "PBE0-D3(BJ)": -114.3, "r²SCAN-D4": -112.8, "range": "13.1 kJ/mol, 11% of their mean size", "signs": "agree"}, "of_which_zero_point_kJ_mol": 2.8, "reaction_entropy_at_298_K_J_mol_K": -6.8, "ωB97M-V_reaction_free_energy_at_1_bar_kJ_mol": {"100 °C": -123.4, "200 °C": -122.7, "300 °C": -122.0, "400 °C": -121.2}, "paths": [{"whole_spin": "singlet", "tries": 168, "path": "The lowest that one search found. A lower one may exist.", "another_search": "Those tries were in two searches, and the other's path is 6.7 powers of ten slower at 300 °C in ωB97M-V.", "stages": [{"saddle_between": "the reactants' complex and the products' complex, by descents on the potential, whose saddle is like this one", "imaginary_mode_cm-1": "282i", "enthalpy_over_the_free_reactants_at_298_K_kJ_mol": {"ωB97M-V": 146.3, "PW6B95-D3(BJ)": 144.4, "PBE0-D3(BJ)": 137.2, "r²SCAN-D4": 138.0, "range": "9.1 kJ/mol, 6% of their mean size", "signs": "agree"}, "of_which_zero_point_kJ_mol": 12.5, "entropy_at_298_K_J_mol_K": -213.0, "parting": ["Pt–C 2.22 Å, order 0.64", "Si–Si 2.75 Å, order 0.39"], "forming": ["Pt–Si 2.46 Å, order 0.61", "Si–C 2.40 Å, order 0.40"], "other_bonds_between_the_two": ["Pt–Si 2.24 Å, order 0.72", "Pt–H 1.91 Å, order 0.26"], "charge_on_the_first_reactants_atoms_e": -0.01, "structure_Å": "Pt 0.00 0.00 0.00; C 1.54 -0.11 -1.59; H 1.76 -1.05 -2.11; H 1.46 0.70 -2.33; H 2.41 0.09 -0.96; C 1.58 -0.51 1.25; H 1.21 -0.77 2.24; H 2.27 0.34 1.30; H 2.09 -1.38 0.81; C 0.61 1.99 0.32; H 0.67 2.22 1.40; H -0.14 2.67 -0.13; H 1.59 2.19 -0.14; C -3.59 -0.62 0.44; H -4.48 -1.18 0.75; H -3.19 -1.12 -0.46; H -3.91 0.39 0.14; C -2.59 -0.56 1.55; C -1.41 0.37 1.58; H -1.69 1.41 1.37; C -0.85 0.19 2.95; H -0.01 0.75 3.35; C -1.53 -0.79 3.59; H -1.34 -1.17 4.60; C -2.62 -1.26 2.72; H -3.35 -2.02 2.98; Si -0.71 -0.84 -1.95; H -1.67 -1.96 -2.17; H -0.30 -0.45 -3.32; H -1.36 0.45 -1.26; Si -0.48 -2.39 0.31; H -0.14 -2.64 1.73; H 0.45 -3.23 -0.51; H -1.83 -2.94 0.03"}]}], "rates": {"°C": [100, 200, 300, 400], "log10_rate_constant_cm3_per_molecule_and_s": {"ωB97M-V": [-37.9, -33.3, -30.3, -28.1], "PW6B95-D3(BJ)": [-37.7, -33.1, -30.1, -28.0], "PBE0-D3(BJ)": [-36.6, -32.3, -29.5, -27.4], "r²SCAN-D4": [-36.8, -32.4, -29.5, -27.5], "range": [1.3, 1.0, 0.8, 0.7]}, "ωB97M-V_log10_chance_per_collision": [-28.4, -23.9, -20.9, -18.7], "ωB97M-V_limited_at_300_°C_by": "a saddle", "ωB97M-V_tunnelling_factor_at_the_highest_saddle": [1.1, 1.0, 1.0, 1.0]}, "doubts": ["Some of these results are doubtful; see the notes after them."], "notes_on_the_results": {"doubts": ["On the potential the singlet saddle's descent towards the reactants stops in a strained form, about 98 kJ/mol over them. The way between the two wasn't sought, so the barrier may be higher.", "Only one of the two searches found the lowest saddle, and it found no other near it. So this pair's saddles are easily missed, and a far lower one may exist."]}, "run_times": ["search over shapes, conformers and spins, with the learned potential OrbMol-v2, 2 runs (26 atoms): 144 to 169 s each on 16 vCPUs (AMD EPYC).", "ωB97X-D3(BJ) relaxations and vibrations, and single points in four functionals, in PySCF, 2 runs (26 atoms): 2,424 to 3,965 s each on 8 vCPUs (AMD EPYC, Intel Xeon).", "search over shapes, conformers and spins, with the learned potential OrbMol-v2, 2 runs (8 atoms): 14 to 16 s each on 4 vCPUs (Intel Xeon).", "ωB97X-D3(BJ) relaxations and vibrations, and single points in four functionals, in PySCF, 2 runs (8 atoms): 60 to 72 s each on 4 vCPUs (AMD EPYC).", "search for a reaction's path, with the learned potential OrbMol-v2, 2 runs (34 atoms): 1,105 to 1,415 s each on 16 vCPUs (Intel Xeon).", "ωB97X-D3(BJ) saddle search and vibrations, and single points in four functionals, in PySCF, 2 runs (34 atoms): 4,789 to 12,710 s each on 16 vCPUs (AMD EPYC)."]}